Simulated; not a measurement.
{"material": "P3₁21 Se(10-10) on Immm Sr₂PdO₃(001)", "family": "junctions of semiconductors and insulators", "design": {"substrate": "Sr2PdO3", "film": "Se", "fit": 1}, "method": "One abrupt interface between two stoichiometric slabs in vacuum, at 0 K, with the film strained to the substrate. Indices are on the axes of each space group's standard setting. Each crystal was relaxed beforehand in r²SCAN+rVV10 in VASP. The learned potential PET-MAD ranked its faces and endings, and with D3 chose the arrangement, and but for magnetic metals and some other magnets set the film's thinning and inner displacements and each slab's far face, which DFT holds as they are. r²SCAN+rVV10 in our DFT code (PAW, 480 eV, dipole correction) relaxed up to 6 Å on each side of the interface, and the same atoms of each slab alone, for up to three pairs of endings. The values are those of the pair with the highest work of separation less the cost of its two cuts, which is the potential's less what the bare slabs gain in DFT. Band edges are those of the unstrained bulk crystals in HSE06, plus any spin–orbit shift from r²SCAN in VASP, lined up by the atoms' potentials in each slab's middle, and followed to the interface along any field there.", "check_against_measurements": {"summary": "The valence offsets were compared with published measurements on 103 pairs, whatever face was measured, and the conduction offsets on 40, many of them derived from measured gaps. They were 0.91 and 0.93 eV off (root mean square). Half of the valence offsets were within 0.38 eV, but 19 missed by over 1 eV, and the worst by 3.9 eV. Sorted afterwards, those with a face that is said to be made neutral by a partly filled plane, or with a warning of a field, did no better than predicting no change, and those with a gap of over 6 eV were about 1.2 eV off. The work and the dipole are unchecked. About a fifth of the library was added after this comparison: most of its magnets, ordered alloys and semimetals, every crystal of over 24 atoms, and those with Pr, Nd or a noble gas.", "properties": {"valence offset": {"bar": "missed, with a mean error in a change of 0.92 eV, against a bar of 0.35 and 1.76 for predicting no change", "least_change_taken_as_resolved": "0.95 eV"}, "conduction offset": {"bar": "missed, with a mean error in a change of 0.70 eV, against a bar of 0.35 and 1.42 for predicting no change", "least_change_taken_as_resolved": "0.95 eV"}}}, "known_limit": "Our DFT code often warns that a k-mesh, which is shifted off Γ, lacks the crystal's symmetry. For 107 bulk crystals with that warning, the HSE06 gaps were within 0.1 eV of VASP's. Its effect on the slabs is untested.", "warnings": ["Nothing tests how far the two crystals would react in time, or whether this interface could be grown. Other faces, endings or oxygen contents can give very different values."], "caution": "Some of these results are doubtful; see the notes after them.", "substrate": {"formula": "Sr2PdO3", "space_group": "Immm", "lattice_lengths_A": [3.518, 3.992, 12.779], "face": "(001)", "cells_in_the_ending": 1, "outer_planes_before_relaxing": "SrO, PdO at 2.0 Å", "on_the_relaxed_bare_face": "each element's outermost atom lies at a depth of 0.0 Å for O, 0.2 Å for Sr and 2.0 Å for Pd", "hse06_gap_eV": 2.03, "r2scan_rvv10_gap_without_spin_orbit_coupling_eV": 0.57, "spin_orbit_coupling_included": true, "bare_ionisation_energy_eV": 3.89, "bare_electron_affinity_eV": 1.86}, "film": {"formula": "Se", "space_group": "P3_121", "lattice_lengths_A": [4.312, 4.312, 5.031], "face": "(10-10)", "cells_in_the_ending": 1, "outer_planes_before_relaxing": "Se, Se at 0.9 Å, Se at 1.7 Å", "note": "The lattice lengths are the unstrained crystal's, and the bare levels the strained film's.", "hse06_gap_eV": 1.57, "r2scan_rvv10_gap_without_spin_orbit_coupling_eV": 1.09, "spin_orbit_coupling_included": true, "bare_ionisation_energy_eV": 5.3, "bare_electron_affinity_eV": 3.73}, "fit": "4 cells of Se(10-10) on 6 of Sr₂PdO₃(001), with [1-210] along [120], in 84.3 Å² and 216 atoms; the film is strained by +1.2% and −4.1% in the plane and +2.8% along its normal", "values": {"valence_offset_eV": -0.41, "conduction_offset_eV": -0.87, "work_of_separation_J_per_m2": 0.39, "shortest_distance_across_A": 2.58, "interface_dipole_eV": 1.0, "alignment": "staggered (type II), with the lower conduction edge in Se and the higher valence edge in Sr₂PdO₃"}, "standard_errors": {"valence_offset_eV": 0.2, "conduction_offset_eV": 0.2, "interface_dipole_eV": 0.2}, "definitions": {"valence_offset_eV": "The film's valence edge less the substrate's.", "conduction_offset_eV": "The film's conduction edge less the substrate's.", "work_of_separation_J_per_m2": "The energy to part the interface into two relaxed slabs, with the film still strained.", "shortest_distance_across_A": "The shortest distance between an atom of the substrate and one of the film.", "interface_dipole_eV": "How far joining raises the film's levels against the substrate's, from where a common vacuum level puts them.", "standard_errors": "Rough allowances for tied endings, a field in a slab, charge in r²SCAN's bands or a semimetal's gap on the k-mesh. They aren't statistical, and leave out the method's own error."}, "search": ["the learned potential PET-MAD, with D3's dispersion, relaxed 32 placings, and has a work of separation of 0.53 J/m² for this one", "Sr₂PdO₃ ends, before relaxing and in one cell of its face, in SrO, PdO at 2.0 Å", "Se ends, before relaxing and in one cell of its face, in Se, Se at 0.9 Å, Se at 1.7 Å", "Se is chiral, and the search may have laid it in either hand"], "other_endings": [], "bonding": "shortest distance across 2.58 Å (Se–O, the film's atom first); contacts within 1.17 times their covalent radii and 0.7 Å of both atoms' shortest: Se–Sr 7.1 per nm² at 3.19–3.67 Å", "structure": {"cell_A": [[3.518, 7.985, 0.0], [-10.555, 0.0, 0.0], [0.0, 0.0, 60.48]], "symbols": "O Sr Pd O Sr O O Sr Pd O Sr O O Sr Pd O Sr O O Sr Pd O Sr O O Sr Pd O Sr O O Sr Pd O Sr O O Sr Pd O Sr O O Sr Pd O Sr O O Sr Pd O Sr O O Sr Pd O Sr O O Sr Pd O Sr O O Sr Pd O Sr O O Sr Pd O Sr O O Sr Pd O Sr O O Sr Pd O Sr O O Sr Pd O Sr O O Sr Pd O Sr O O Sr Pd O Sr O O Sr Pd O Sr O O Sr Pd O Sr O O Sr Pd O Sr O O Sr Pd O Sr O O Sr Pd O Sr O O Sr Pd O Sr O Se Se Se Se Se Se Se Se Se Se Se Se Se Se Se Se Se Se Se Se Se Se Se Se Se Se Se Se Se Se Se Se Se Se Se Se Se Se Se Se Se Se Se Se Se Se Se Se Se Se Se Se Se Se Se Se Se Se Se Se Se Se Se Se Se Se Se Se Se Se Se Se", "substrate_atoms": 144, "positions_from_the_learned_potential_A": [[-5.28, 2.0, 6.67], [-0.0, 7.98, 6.8], [-5.28, 1.99, 8.7], [-5.28, 3.99, 8.62], [-7.04, 3.99, 10.57], [-5.28, 1.99, 10.75], [-7.04, 3.99, 13.03], [-5.28, 2.0, 13.2], [-7.04, 3.99, 15.08], [-7.04, 2.0, 15.08], [-5.28, 2.0, 16.96], [-7.04, 3.99, 17.13], [-5.28, 2.0, 19.42], [-3.52, 0.0, 19.59], [-5.28, 2.0, 21.47], [-5.28, 3.99, 21.47], [-7.04, 3.99, 23.35], [-5.28, 2.0, 23.52], [-7.03, 0.01, 25.79], [-5.18, 2.0, 25.98], [-7.03, 0.02, 27.85], [-6.74, 2.01, 27.9], [-5.15, 2.03, 29.8], [-3.53, 0.01, 29.89], [-5.28, 5.99, 6.67], [-3.52, 3.99, 6.8], [-5.28, 5.99, 8.7], [-5.28, 7.98, 8.62], [3.52, 7.98, 10.57], [-5.28, 5.99, 10.75], [3.52, 7.98, 13.03], [-5.28, 5.99, 13.2], [3.52, 7.98, 15.08], [-7.04, 5.99, 15.08], [-5.28, 5.99, 16.96], [3.52, 7.98, 17.13], [-5.28, 5.99, 19.42], [-3.52, 3.99, 19.59], [-5.28, 5.99, 21.47], [-5.28, 7.98, 21.47], [-7.04, 7.98, 23.35], [-5.28, 5.99, 23.52], [-7.04, 4.0, 25.8], [-5.37, 5.99, 25.97], [-7.07, 3.99, 27.86], [-7.36, 5.99, 27.94], [-5.4, 5.96, 29.75], [-3.51, 4.03, 29.86], [-1.76, 2.0, 6.67], [3.52, 7.98, 6.8], [-1.76, 1.99, 8.7], [-1.77, 3.99, 8.62], [-3.52, 3.99, 10.57], [-1.76, 1.99, 10.75], [-3.52, 3.99, 13.03], [-1.76, 2.0, 13.2], [-3.52, 3.99, 15.08], [-3.52, 2.0, 15.08], [-1.76, 2.0, 16.96], [-3.52, 3.99, 17.13], [-1.76, 2.0, 19.42], [-0.0, 0.0, 19.59], [-1.76, 2.0, 21.47], [-1.76, 3.99, 21.47], [-3.52, 3.99, 23.35], [-1.76, 2.0, 23.52], [-0.0, 7.98, 25.82], [-1.67, 1.99, 25.99], [0.0, 7.98, 27.88], [-3.22, 2.0, 27.93], [-1.66, 2.01, 29.85], [-7.02, 7.98, 29.86], [-1.76, 5.99, 6.67], [-0.0, 3.99, 6.8], [-1.76, 5.99, 8.7], [-1.77, 7.98, 8.62], [-3.52, 7.98, 10.57], [-1.76, 5.99, 10.75], [-3.52, 7.98, 13.03], [-1.76, 5.99, 13.2], [-3.52, 7.98, 15.08], [-3.52, 5.99, 15.08], [-1.76, 5.99, 16.96], [-3.52, 7.98, 17.13], [-1.76, 5.99, 19.42], [-0.0, 3.99, 19.59], [-1.76, 5.99, 21.47], [-1.76, 7.98, 21.47], [-3.52, 7.98, 23.35], [-1.76, 5.99, 23.52], [-3.51, 3.99, 25.8], [-1.84, 5.99, 26.0], [-3.5, 4.0, 27.86], [-3.79, 6.0, 27.88], [-1.9, 6.05, 29.88], [-0.01, 3.96, 29.86], [-8.79, 2.0, 6.67], [-3.52, 7.98, 6.8], [-8.79, 1.99, 8.7], [1.75, 3.99, 8.62], [-0.0, 3.99, 10.57], [-8.79, 1.99, 10.75], [-0.0, 3.99, 13.03], [-8.8, 2.0, 13.2], [-0.0, 3.99, 15.08], [0.0, 2.0, 15.08], [-8.8, 2.0, 16.96], [-0.0, 3.99, 17.13], [-8.8, 2.0, 19.42], [-7.04, 0.0, 19.59], [-8.8, 2.0, 21.47], [1.76, 3.99, 21.47], [0.0, 3.99, 23.35], [-8.8, 2.0, 23.52], [3.51, 7.98, 25.8], [-8.71, 2.0, 25.98], [3.51, 7.98, 27.86], [0.3, 1.99, 27.92], [-8.7, 1.93, 29.87], [-7.03, 0.02, 29.84], [1.76, 5.99, 6.67], [-7.04, 3.99, 6.8], [1.76, 5.99, 8.7], [1.75, 7.98, 8.62], [-0.0, 7.98, 10.57], [1.76, 5.99, 10.75], [-0.0, 7.98, 13.03], [1.76, 5.99, 13.2], [-0.0, 7.98, 15.08], [0.0, 5.99, 15.08], [1.76, 5.99, 16.96], [-0.0, 7.98, 17.13], [1.76, 5.99, 19.42], [-7.04, 3.99, 19.59], [1.76, 5.99, 21.47], [1.76, 7.98, 21.47], [0.0, 7.98, 23.35], [1.76, 5.99, 23.52], [-0.0, 4.0, 25.8], [1.67, 5.99, 25.99], [-0.01, 3.98, 27.86], [-0.29, 5.99, 27.98], [1.64, 5.95, 29.88], [-7.08, 3.99, 29.87], [-4.4, 3.89, 53.81], [-2.3, 4.54, 53.01], [-1.45, 2.55, 52.07], [-3.4, 5.86, 49.85], [-3.07, 2.55, 48.97], [-0.44, 4.52, 48.1], [-4.26, 3.86, 46.02], [-2.19, 4.55, 45.13], [-1.32, 2.52, 44.26], [-3.38, 5.85, 42.18], [-3.07, 2.55, 41.29], [-0.44, 4.52, 40.43], [-4.26, 3.86, 38.35], [-2.17, 4.57, 37.47], [-1.31, 2.56, 36.61], [-3.27, 5.67, 34.45], [-3.08, 2.31, 33.4], [-0.23, 4.41, 32.59], [0.0, 1.89, 53.81], [-8.46, 2.55, 53.01], [-7.6, 0.56, 52.07], [1.0, 3.87, 49.85], [-9.23, 0.55, 48.97], [-6.6, 2.52, 48.1], [0.13, 1.86, 46.02], [-8.35, 2.55, 45.13], [-7.48, 0.53, 44.26], [1.01, 3.86, 42.18], [-9.23, 0.55, 41.29], [-6.6, 2.52, 40.43], [0.13, 1.86, 38.35], [-8.34, 2.56, 37.46], [-7.47, 0.53, 36.61], [1.12, 3.81, 34.47], [-9.12, 0.53, 33.53], [-6.54, 2.6, 32.66], [-2.64, 7.88, 53.81], [-4.06, 0.55, 53.01], [0.31, 6.55, 52.07], [-5.15, 1.87, 49.85], [-1.32, 6.54, 48.97], [-2.2, 0.53, 48.1], [-2.51, 7.85, 46.02], [-3.95, 0.55, 45.13], [0.44, 6.52, 44.26], [-5.14, 1.86, 42.18], [-1.32, 6.54, 41.29], [-2.2, 0.53, 40.43], [-2.51, 7.85, 38.35], [-3.94, 0.58, 37.44], [0.46, 6.55, 36.59], [-5.16, 1.71, 34.37], [-1.27, 6.37, 33.4], [-2.1, 0.28, 32.7], [1.76, 5.88, 53.81], [-6.7, 6.54, 53.01], [-5.84, 4.55, 52.07], [2.76, 7.86, 49.85], [-7.47, 4.55, 48.97], [-4.84, 6.52, 48.1], [1.89, 5.85, 46.02], [-6.59, 6.54, 45.13], [-5.72, 4.52, 44.26], [2.77, 7.85, 42.18], [-7.47, 4.55, 41.29], [-4.84, 6.52, 40.43], [1.89, 5.85, 38.35], [-6.57, 6.56, 37.47], [-5.7, 4.54, 36.61], [2.9, 7.83, 34.5], [-7.4, 4.61, 33.58], [-4.79, 6.41, 32.82]], "relaxed_positions_A": [[-5.28, 2.0, 6.67], [-0.0, 7.98, 6.8], [-5.28, 1.99, 8.7], [-5.28, 3.99, 8.62], [-7.04, 3.99, 10.57], [-5.28, 1.99, 10.75], [-7.04, 3.99, 13.03], [-5.28, 2.0, 13.2], [-7.04, 3.99, 15.08], [-7.04, 2.0, 15.08], [-5.28, 2.0, 16.96], [-7.04, 3.99, 17.13], [-5.28, 2.0, 19.42], [-3.52, 0.0, 19.59], [-5.28, 2.0, 21.47], [-5.28, 3.99, 21.47], [-7.04, 3.99, 23.35], [-5.28, 2.0, 23.52], [-7.04, 0.01, 25.79], [-5.19, 2.0, 25.97], [-7.04, 0.01, 27.85], [-6.77, 2.0, 27.9], [-5.15, 2.03, 29.75], [-3.52, 0.01, 29.94], [-5.28, 5.99, 6.67], [-3.52, 3.99, 6.8], [-5.28, 5.99, 8.7], [-5.28, 7.98, 8.62], [3.52, 7.98, 10.57], [-5.28, 5.99, 10.75], [3.52, 7.98, 13.03], [-5.28, 5.99, 13.2], [3.52, 7.98, 15.08], [-7.04, 5.99, 15.08], [-5.28, 5.99, 16.96], [3.52, 7.98, 17.13], [-5.28, 5.99, 19.42], [-3.52, 3.99, 19.59], [-5.28, 5.99, 21.47], [-5.28, 7.98, 21.47], [-7.04, 7.98, 23.35], [-5.28, 5.99, 23.52], [-7.04, 4.0, 25.8], [-5.36, 5.99, 25.97], [-7.07, 3.98, 27.87], [-7.31, 5.98, 27.92], [-5.39, 5.95, 29.7], [-3.51, 4.02, 29.88], [-1.76, 2.0, 6.67], [3.52, 7.98, 6.8], [-1.76, 1.99, 8.7], [-1.77, 3.99, 8.62], [-3.52, 3.99, 10.57], [-1.76, 1.99, 10.75], [-3.52, 3.99, 13.03], [-1.76, 2.0, 13.2], [-3.52, 3.99, 15.08], [-3.52, 2.0, 15.08], [-1.76, 2.0, 16.96], [-3.52, 3.99, 17.13], [-1.76, 2.0, 19.42], [0.0, 0.0, 19.59], [-1.76, 2.0, 21.47], [-1.76, 3.99, 21.47], [-3.52, 3.99, 23.35], [-1.76, 2.0, 23.52], [-0.0, 7.97, 25.82], [-1.68, 2.0, 25.98], [0.02, 7.98, 27.89], [-3.26, 2.0, 27.91], [-1.66, 2.01, 29.78], [-7.04, 7.97, 29.9], [-1.76, 5.99, 6.67], [-0.0, 3.99, 6.8], [-1.76, 5.99, 8.7], [-1.77, 7.98, 8.62], [-3.52, 7.98, 10.57], [-1.76, 5.99, 10.75], [-3.52, 7.98, 13.03], [-1.76, 5.99, 13.2], [-3.52, 7.98, 15.08], [-3.52, 5.99, 15.08], [-1.76, 5.99, 16.96], [-3.52, 7.98, 17.13], [-1.76, 5.99, 19.42], [0.0, 3.99, 19.59], [-1.76, 5.99, 21.47], [-1.76, 7.98, 21.47], [-3.52, 7.98, 23.35], [-1.76, 5.99, 23.52], [-3.51, 3.99, 25.79], [-1.83, 5.99, 25.99], [-3.5, 4.0, 27.85], [-3.76, 6.0, 27.87], [-1.91, 6.07, 29.81], [-0.0, 3.97, 29.93], [-8.79, 2.0, 6.67], [-3.52, 7.98, 6.8], [-8.79, 1.99, 8.7], [1.75, 3.99, 8.62], [-0.0, 3.99, 10.57], [-8.79, 1.99, 10.75], [0.0, 3.99, 13.03], [-8.8, 2.0, 13.2], [0.0, 3.99, 15.08], [0.0, 2.0, 15.08], [-8.8, 2.0, 16.96], [0.0, 3.99, 17.13], [-8.8, 2.0, 19.42], [-7.04, 0.0, 19.59], [-8.8, 2.0, 21.47], [1.76, 3.99, 21.47], [0.0, 3.99, 23.35], [-8.8, 2.0, 23.52], [3.51, 7.98, 25.8], [-8.72, 1.99, 25.98], [3.5, 7.98, 27.87], [0.26, 1.99, 27.92], [-8.7, 1.92, 29.81], [-7.04, 0.01, 29.87], [1.76, 5.99, 6.67], [-7.04, 3.99, 6.8], [1.76, 5.99, 8.7], [1.75, 7.98, 8.62], [-0.0, 7.98, 10.57], [1.76, 5.99, 10.75], [0.0, 7.98, 13.03], [1.76, 5.99, 13.2], [0.0, 7.98, 15.08], [0.0, 5.99, 15.08], [1.76, 5.99, 16.96], [0.0, 7.98, 17.13], [1.76, 5.99, 19.42], [-7.04, 3.99, 19.59], [1.76, 5.99, 21.47], [1.76, 7.98, 21.47], [0.0, 7.98, 23.35], [1.76, 5.99, 23.52], [-0.0, 4.0, 25.82], [1.68, 5.99, 25.98], [-0.01, 3.99, 27.89], [-0.27, 5.99, 27.98], [1.66, 5.97, 29.82], [-7.08, 3.98, 29.91], [-4.4, 3.83, 53.76], [-2.31, 4.49, 52.95], [-1.45, 2.5, 52.02], [-3.4, 5.81, 49.8], [-3.08, 2.5, 48.92], [-0.45, 4.47, 48.05], [-4.27, 3.8, 45.97], [-2.2, 4.49, 45.08], [-1.33, 2.47, 44.21], [-3.39, 5.8, 42.13], [-3.08, 2.5, 41.24], [-0.45, 4.47, 40.37], [-4.27, 3.8, 38.29], [-2.17, 4.53, 37.44], [-1.32, 2.51, 36.54], [-3.26, 5.72, 34.42], [-3.06, 2.38, 33.37], [-0.22, 4.44, 32.46], [-0.01, 1.83, 53.76], [-8.47, 2.49, 52.95], [-7.61, 0.5, 52.02], [1.0, 3.81, 49.8], [-9.24, 0.5, 48.92], [-6.61, 2.47, 48.05], [0.13, 1.81, 45.97], [-8.36, 2.5, 45.08], [-7.48, 0.47, 44.21], [1.01, 3.8, 42.13], [-9.24, 0.5, 41.24], [-6.61, 2.47, 40.37], [0.13, 1.81, 38.29], [-8.34, 2.52, 37.42], [-7.47, 0.49, 36.54], [1.08, 3.81, 34.4], [-9.12, 0.55, 33.52], [-6.52, 2.66, 32.6], [-2.65, 7.82, 53.76], [-4.07, 0.5, 52.95], [0.31, 6.49, 52.02], [-5.16, 1.81, 49.8], [-1.32, 6.49, 48.92], [-2.21, 0.47, 48.05], [-2.51, 7.8, 45.97], [-3.96, 0.5, 45.08], [0.43, 6.46, 44.21], [-5.15, 1.81, 42.13], [-1.32, 6.49, 41.24], [-2.21, 0.47, 40.37], [-2.51, 7.8, 38.29], [-3.94, 0.53, 37.41], [0.45, 6.5, 36.53], [-5.14, 1.77, 34.34], [-1.24, 6.39, 33.35], [-2.11, 0.36, 32.62], [1.75, 5.83, 53.76], [-6.71, 6.49, 52.95], [-5.85, 4.5, 52.02], [2.75, 7.8, 49.8], [-7.48, 4.49, 48.92], [-4.85, 6.46, 48.05], [1.89, 5.8, 45.97], [-6.6, 6.49, 45.08], [-5.73, 4.47, 44.21], [2.77, 7.8, 42.13], [-7.48, 4.49, 41.24], [-4.85, 6.46, 40.37], [1.89, 5.8, 38.29], [-6.57, 6.51, 37.43], [-5.7, 4.5, 36.53], [2.88, 7.86, 34.44], [-7.41, 4.62, 33.57], [-4.78, 6.43, 32.79]], "largest_force_eV_per_A": 0.043}, "notes_on_the_results": {"warnings": ["In r²SCAN's narrower gaps the two crystals' bands overlap, so charge that passes between them may make the offsets too small."]}, "run_times": ["structure search with the learned potential PET-MAD and D3 (216 atoms): 471 s on 16 vCPUs (AMD EPYC).", "r²SCAN+rVV10 potentials and edges of a bulk crystal in our DFT code, 2 runs (3 to 6 atoms): 5 to 14 s each on 16 vCPUs (AMD EPYC, Intel Xeon).", "HSE06 band edges of a bulk crystal in our DFT code, 2 runs (3 to 6 atoms): 12 s each on 16 vCPUs (AMD EPYC).", "r²SCAN+rVV10 relaxation of a slab in our DFT code, 3 runs (72 to 216 atoms): 78 to 1,760 s each on 16 vCPUs (AMD EPYC).", "r²SCAN+rVV10 single point of a slab in our DFT code, 3 runs (72 to 216 atoms): 63 to 1,090 s each on 16 vCPUs (Intel Xeon)."]}